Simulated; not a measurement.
{"reaction": "TaH2(CH3)Cl2 + AlH3 → TaH3Cl2 + AlH2(CH3)", "what": "Exchange of ligands in the gas: CH3 on Ta changes places with H on the Al of AlH3.", "about": "One reaction of two uncharged molecules in the gas. The first is a precursor for atomic layer or chemical vapour deposition, a fragment of one or the product of its earlier exchanges, and the other a co-reactant, etchant, by-product or radical that it may meet. Such reactions run where doses overlap, and are only analogues of those on a surface. The reaction was listed by rule, so the same pair may react faster in another way, and its molecules may never have been made. Each is taken as a monomer, though some, such as BH3 and many of Al's, dimerise. Formulas show which atoms are joined, and no multiple bonds.", "method": {"program": "PySCF 2.15.1, in Gaussian basis sets with density fitting. Elements beyond Kr have scalar-relativistic core potentials, and lighter ones no relativity.", "search": "The learned potential OrbMol-v2 searched each molecule's shapes, conformers and spins. It sought the path from random guesses with the bonds half made, and by drawing the free molecules together, and followed each saddle down on both sides. Isomers of one complex are taken to interconvert freely.", "structures": "The lowest few forms of each molecule and the lowest path's saddles were relaxed in ωB97X-D3(BJ), in def2-TZVP with def2-SVP on C and H. So were that path's intermediates, and the reactants' complex and the deepest one where the potential binds them by over 34 kJ/mol, in one whole spin. That functional also gave the harmonic vibrations (by finite differences), the dipoles, the Mayer bond orders and the Hirshfeld charges, whose free atoms are spherical, spin-restricted Hartree–Fock ones.", "energies": "Single points on those structures in def2-TZVPD, with no counterpoise correction. ωB97M-V is the main method, and each molecule has the spin that is lowest in it. Open shells are unrestricted, and so is a singlet saddle, pair's complex or molecule with a partly filled d shell, where ωB97X-D3(BJ) finds that lower. Those states were tested for stability only in that functional, from which the others start. The d⁰ molecules of Cr, Ru and Os were tested too, unless a doubt says otherwise, but are taken as open shells only where all four functionals prefer that by 8 kJ/mol or more, since exact exchange favours it. Other singlet molecules are restricted and untested. r²SCAN has no exact exchange, and usually puts barriers too low. Spin–orbit coupling is left out, but for the levels of free O, OH and halogen atoms, which are from separate first-order PBE0 runs in our DFT code.", "CCSD(T)": "On restricted Hartree–Fock orbitals with a frozen core, in def2-TZVPP, plus MP2's change on going to def2-QZVPP. It isn't extrapolated to a complete basis. Transition metals' outer s and p shells, and the d shells of Ga to Br and In to I, are correlated in these valence bases with no counterpoise correction, which overbinds their saddles and complexes (by up to 26 kJ/mol, or 39%, in a few tests in MP2).", "thermal_terms": "Ideal gases at 1 bar, of rigid rotors with unscaled harmonic vibrations, each in one conformer. The entropy of modes under about 100 cm⁻¹ is damped by Grimme's formula. All the methods share these terms.", "rates": "Transition-state theory from the free reactants over each saddle, with Eckart's tunnelling. That is in series with their meeting, as hard spheres 5 Å across, and with the products' parting, by detailed balance with such a meeting (or for a single product, with its falling apart at kT/h). They're forward rates, in the limit of high pressure, with any complex in a steady state. An error of 10 kJ/mol changes one eightfold at 300 °C. The shared entropies' error can be tenfold too, and isn't in the spread."}, "known_errors": ["Against measurements on small molecules, ωB97M-V missed three of our five marks. Its reaction enthalpies are off by 7 kJ/mol on average (8%) in 27 cases with no transition metal, which passed, and by 20 (24%) in 14 with one, which missed. Its 16 rates of abstraction are off threefold on average, which passed. Its 12 other rates are off twentyfold, and their changes between like cases by 106%, which missed. The worst are its only two of transition metals: Ti(NMe2)4 with NH3 is ten million times too slow, for no known reason, and Fe(CO)4 with H2, which changes spin, 20,000 times too fast. Its 20 activation energies are off by 7 kJ/mol (42%), which missed. In that order CCSD(T), which lacks that Ti case, is off by 6%, 16%, elevenfold, eightfold and 21%. Four more cases have no calculated rate. Nearly all the rates are of silanes and germanes, and none is of Mo, W, Ru, Rh or Ir, nor of an exchange between centres, a silylation, an addition to an oxo or a transfer of O.", "In 47 random cases with a rate, most of them small, a separate search from other random starts gave one over ten times higher in 1 (2%), by 300,000 times, and over ten times lower in 2.", "DFT refines only the potential's lowest saddle for a stage, unless that fails. "], "molecules": {"TaH2(CH3)Cl2": {"spin": "singlet", "reacting_bonds": ["Ta–C 2.12 Å, order 1.11"], "charges_e": ["Ta +0.59"], "dipole_D": 1.86, "symmetry_number": 2}, "AlH3": {"spin": "singlet", "reacting_bonds": ["Al–H 1.59 Å, order 0.95"], "charges_e": ["Al +0.49"], "dipole_D": 0.0, "symmetry_number": 6}, "TaH3Cl2": {"spin": "singlet", "reacting_bonds": ["Ta–H 1.73 Å, order 0.95"], "charges_e": ["Ta +0.52"], "dipole_D": 1.25, "symmetry_number": 2}, "AlH2(CH3)": {"spin": "singlet", "reacting_bonds": ["Al–C 1.95 Å, order 1.07"], "charges_e": ["Al +0.52"], "dipole_D": 0.82, "symmetry_number": 2}}, "reaction_enthalpy_at_298_K_kJ_mol": {"ωB97M-V": -8.5, "PW6B95-D3(BJ)": -1.8, "PBE0-D3(BJ)": -4.5, "r²SCAN-D4": 1.8, "CCSD(T)": -7.4, "range": "10.3 kJ/mol, of values near zero", "signs": "too near zero to tell"}, "of_which_zero_point_kJ_mol": 2.0, "reaction_entropy_at_298_K_J_mol_K": 25.8, "ωB97M-V_reaction_free_energy_at_1_bar_kJ_mol": {"100 °C": -18.3, "200 °C": -21.1, "300 °C": -24.0, "400 °C": -26.8}, "paths": [{"whole_spin": "singlet", "tries": 64, "path": "The lowest found. A lower one may exist.", "stages": [{"no_barrier": "On the potential the free reactants can fall together into the products' complex with no barrier. ωB97X-D3(BJ) single points at 21 places on that approach, from +1 to -91 kJ/mol over those molecules in their lowest spins, show none over 4 kJ/mol, though one between two of them wouldn't show, and that functional and basis tend to bind more than ωB97M-V does."}], "lowest_complexes_found": [{"what": "the products' complex", "enthalpy_over_the_free_reactants_at_298_K_kJ_mol": {"ωB97M-V": -160.8, "PW6B95-D3(BJ)": -165.5, "PBE0-D3(BJ)": -166.8, "r²SCAN-D4": -159.1, "range": "7.7 kJ/mol, 5% of their mean size", "signs": "agree"}, "entropy_at_298_K_J_mol_K": -146.1, "parting": ["Ta–C 4.17 Å, order 0.00", "Al–H 1.72 Å, order 0.41"], "forming": ["Ta–H 1.88 Å, order 0.52", "Al–C 1.95 Å, order 1.10"], "other_bonds_between_the_two": ["Ta–Al 2.81 Å, order 0.42", "Ta–H 1.88 Å, order 0.52"], "charge_on_the_first_reactants_atoms_e": -0.07}, {"what": "the reactants' complex", "enthalpy_over_the_free_reactants_at_298_K_kJ_mol": {"ωB97M-V": -144.0, "PW6B95-D3(BJ)": -153.9, "PBE0-D3(BJ)": -154.5, "r²SCAN-D4": -148.2, "range": "10.5 kJ/mol, 7% of their mean size", "signs": "agree"}, "entropy_at_298_K_J_mol_K": -155.5, "parting": ["Ta–C 2.14 Å, order 1.16", "Al–H 1.71 Å, order 0.43"], "forming": ["Ta–H 1.89 Å, order 0.49", "Al–C 3.20 Å, order 0.02"], "other_bonds_between_the_two": ["Ta–Al 2.78 Å, order 0.46", "H–Al 1.71 Å, order 0.43"], "charge_on_the_first_reactants_atoms_e": 0.05}]}], "rates": {"no_saddle": "The methods enter only by the reaction's free energy, so their agreement says nothing of the rate's error.", "°C": [100, 200, 300, 400], "log10_rate_constant_cm3_per_molecule_and_s": {"ωB97M-V": [-9.4, -9.3, -9.3, -9.2], "PW6B95-D3(BJ)": [-9.4, -9.3, -9.3, -9.3], "PBE0-D3(BJ)": [-9.4, -9.3, -9.3, -9.3], "r²SCAN-D4": [-9.4, -9.4, -9.3, -9.3], "CCSD(T)": [-9.4, -9.3, -9.3, -9.2], "range": [0.0, 0.1, 0.0, 0.1]}, "ωB97M-V_log10_chance_per_collision": [0.0, 0.0, 0.0, 0.0], "ωB97M-V_limited_at_300_°C_by": "the reactants' meeting, so this is only a ceiling, and the need to line up can make the real rate far lower"}, "doubts": ["Some of these results are doubtful; see the notes after them."], "notes_on_the_results": {"doubts": ["At 100 °C and 1 bar a complex's free energy in ωB97M-V is 87 kJ/mol under both the free reactants' and the products'. So once collisions have cooled it the pair can be held there, and the products may come far more slowly than this rate, which counts only free reactants."]}, "run_times": ["search over shapes, conformers and spins, with the learned potential OrbMol-v2, 4 runs (4 to 9 atoms): 13 to 25 s each on 4 vCPUs (AMD EPYC, Intel Xeon).", "ωB97X-D3(BJ) relaxations and vibrations, and single points in four functionals, in PySCF, 3 runs (6 to 9 atoms): 126 to 526 s each on 8 vCPUs (AMD EPYC, Intel Xeon).", "search for forms with the ligands in other places, with the learned potential OrbMol-v2, 2 runs (6 to 9 atoms): 18 to 32 s each on 4 vCPUs (AMD EPYC, Intel Xeon).", "ωB97X-D3(BJ) relaxations and vibrations, and single points in four functionals, in PySCF, 3 runs (4 to 7 atoms): 15 to 171 s each on 4 vCPUs (AMD EPYC).", "search for a reaction's path, with the learned potential OrbMol-v2 (13 atoms): 265 s on 16 vCPUs (AMD EPYC).", "ωB97X-D3(BJ) single points along a path, in PySCF (13 atoms): 237 s on 8 vCPUs (AMD EPYC).", "ωB97X-D3(BJ) relaxation of a complex, its vibrations, and single points in four functionals, in PySCF, 2 runs (13 atoms): 643 to 728 s each on 8 vCPUs (AMD EPYC).", "CCSD(T) in a triple-zeta basis, and MP2 in that and a quadruple-zeta one, in PySCF, 2 runs (6 to 9 atoms): 83 to 543 s each on 8 vCPUs (AMD EPYC).", "CCSD(T) in a triple-zeta basis, and MP2 in that and a quadruple-zeta one, in PySCF, 2 runs (4 to 7 atoms): 7 to 32 s each on 4 vCPUs (AMD EPYC)."]}